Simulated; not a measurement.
{"material": "Pnma Nb₂C(100) on Pnna BiTaO₄(100)", "family": "metals on semiconductors and insulators", "design": {"substrate": "BiTaO4", "film": "Nb2C", "fit": 1}, "method": "One abrupt interface between two stoichiometric slabs in vacuum, at 0 K, with the film strained to the substrate. Indices are on the axes of each space group's standard setting. Each crystal was relaxed beforehand in r²SCAN+rVV10 in VASP. The learned potential PET-MAD ranked its faces and endings, and with D3 chose the arrangement, and but for magnetic metals and some other magnets set the film's thinning and inner displacements and each slab's far face, which DFT holds as they are. r²SCAN+rVV10 in our DFT code (PAW, 480 eV, dipole correction) relaxed up to 6 Å on each side of the interface, and the same atoms of each slab alone, for up to three pairs of endings. The values are those of the pair with the highest work of separation less the cost of its two cuts, which is the potential's less what the bare slabs gain in DFT. That pair's bare substrate is then looked up in a table, made once beforehand, of the slabs that this library's calculations relaxed for the same cut of that face. The lowest in the same cell and on the same k-mesh is taken, unless one on another mesh, or in a smaller cell that tiles this one, is clearly lower. Any with more paired anions is passed over. The table's slab is run as it stands, in this cell and on this k-mesh, and here it's 0.17 J/m² lower than the search's own. So the work of separation, the substrate's bare levels and the dipole are that slab's. The bare film is the search's own, and may not be its lowest. The field that carries the joined cell's band edges to the interface is still fitted with the search's own slab. Band edges are those of the unstrained bulk crystals in HSE06, plus any spin–orbit shift, lined up by the atoms' potentials in each slab's middle, and followed to the interface along any field there. The spin–orbit shifts of BiTaO₄ are HSE06's own, on that build. They're how far the whole zone's edges move, against the mean potential, when the coupling is turned on.", "check_against_measurements": {"summary": "The barriers were compared with published measurements on 249 pairs, whatever face was measured and with a pair's two barriers related by its measured gap, and were 0.45 eV off for electrons and 0.53 for holes (root mean square), with the largest misses on wide gaps. Their differences between two substrates under one metal beat predicting none, though for electrons only narrowly without the gaps of over 5 eV, but those between two metals on one substrate didn't: they were 0.44 eV off against 0.38, though 70% of those measured at 0.2 eV or more had the right sign. The works were compared with those of 62 pairs, mostly from liquid drops on ceramics or glass and then raised by 28% (the median by which the solid metals' calculated surface energies exceed their liquids' measured surface tensions), and were 0.76 J/m² too high on average, most of all on nitrides, SiC and diamond, and their differences were worse than predicting none (1.04 against 0.54 J/m²). The dipole is unchecked. Where two metals' barriers were calculated to differ by 0.65 eV or more, the measured difference was typically a third of that, so a ranking of metals is the calculation's, and may not hold in real contacts. The 25 electron barriers that were calculated at 0.6 eV or less, with 1.5 eV or more for holes, were 0.5 eV too low on average. About a fifth of the library was added after this comparison: most of its magnets, ordered alloys and semimetals, every crystal of over 24 atoms, and those with Pr, Nd or a noble gas. Eleven electron barriers with those metals, seven of them Cr's, were then 0.77 eV off, or 0.43 without Cr on BN, which was 2.2 eV too low. Three more were stopped unfinished.", "properties": {"electron barrier": {"bar": "missed, with an error in a change of substrate of 0.63 eV, against a bar of 0.40 and 1.31 for predicting no change", "least_change_taken_as_resolved": "0.65 eV"}, "hole barrier": {"bar": "missed, with an error in a change of substrate of 0.80 eV, against a bar of 0.40 and 1.71 for predicting no change", "least_change_taken_as_resolved": "0.8 eV"}}, "failed": {"a barrier's change between two metals on one substrate": "an error of 0.44 eV, against a bar of 0.40 and 0.38 for predicting no change", "work of separation": "an error in a change of 1.04 J/m², against a bar of 0.45 and 0.54 for predicting no change"}}, "known_limit": "Against measurements of liquid metals on crystals with a gap, this method's works of separation did worse than predicting no change. They are those of ideal, clean faces, and can be many times the measured ones, above all on diamond, SiC and nitrides.", "warnings": ["Nothing tests how far the two crystals would react in time, or whether this interface could be grown. Other faces, endings or oxygen contents can give very different values."], "caution": "Some of these results are doubtful; see the notes after them.", "substrate": {"formula": "BiTaO4", "space_group": "Pnna", "lattice_lengths_A": [5.634, 11.756, 4.963], "face": "(100)", "cells_in_the_ending": 1, "outer_planes_before_relaxing": "TaO₂, O₂ at 0.3 Å, Bi₂ at 0.9 Å, TaO₂ at 1.5 Å", "on_the_relaxed_bare_face": "each element's outermost atom lies at a depth of 0.0 Å for O, 0.3 Å for Bi and 1.2 Å for Ta", "hse06_gap_eV": 4.14, "r2scan_rvv10_gap_without_spin_orbit_coupling_eV": 3.47, "spin_orbit_coupling_included": true, "bare_ionisation_energy_eV": 7.22, "bare_electron_affinity_eV": 3.08}, "film": {"formula": "Nb2C", "space_group": "Pnma", "lattice_lengths_A": [10.951, 3.088, 4.964], "face": "(100)", "cells_in_the_ending": 1, "outer_planes_before_relaxing": "Nb, C at 0.9 Å, Nb at 1.7 Å, Nb at 2.7 Å", "on_the_relaxed_bare_face": "each element's outermost atom lies at a depth of 0.0 Å for Nb and 0.6 Å for C", "note": "The lattice lengths are the unstrained crystal's, and the bare levels the strained film's.", "bare_work_function_eV": 3.66}, "fit": "4 cells of Nb₂C(100) on 1 of BiTaO₄(100), with [001] along [001], in 58.3 Å² and 156 atoms; the film is strained by +0.0% and −4.8% in the plane and +1.7% along its normal", "values": {"electron_barrier_eV": 1.26, "hole_barrier_eV": 2.88, "work_of_separation_J_per_m2": 2.91, "shortest_distance_across_A": 1.9, "interface_dipole_eV": -0.69}, "standard_errors": {}, "definitions": {"electron_barrier_eV": "The substrate's conduction edge less the Fermi level.", "hole_barrier_eV": "The Fermi level less the substrate's valence edge.", "work_of_separation_J_per_m2": "The energy to part the interface into two relaxed slabs, with the film still strained.", "shortest_distance_across_A": "The shortest distance between an atom of the substrate and one of the film.", "interface_dipole_eV": "How far joining raises the film's levels against the substrate's, from where a common vacuum level puts them."}, "search": ["the learned potential PET-MAD, with D3's dispersion, relaxed 30 placings of 2 pairs of endings, and has a work of separation of 3.08 J/m² for this one, against its own bare slabs", "BiTaO₄ ends, before relaxing and in one cell of its face, in TaO₂, O₂ at 0.3 Å, Bi₂ at 0.9 Å, TaO₂ at 1.5 Å", "Nb₂C ends, before relaxing and in one cell of its face, in Nb, C at 0.9 Å, Nb at 1.7 Å, Nb at 2.7 Å"], "other_endings": ["with Nb₂C ending in another arrangement of the same planes, the search's own cells rank 0.56 J/m² behind in the same DFT, and that pair was taken no further"], "bonding": "shortest distance across 1.90 Å (Nb–O, the film's atom first); contacts within 1.17 times their covalent radii and 0.7 Å of both atoms' shortest: Nb–O 8.6 per nm² at 1.90–2.22 Å, C–Bi 1.7 per nm² at 2.41 Å", "structure": {"cell_A": [[4.963, 0.0, 0.0], [0.0, 11.756, 0.0], [0.0, 0.0, 50.4]], "symbols": "O O Ta O O Bi Bi O O Ta O O O O Ta O O Bi Bi O O Ta O O O O Ta O O Bi Bi O O Ta O O O O Ta O O Bi Bi O O Ta O O O O Ta O O Bi Bi O O Ta O O O O Ta O O Bi Bi O O Ta O O O O Ta O O Bi Bi O O Ta O O Nb C Nb Nb C Nb Nb C Nb Nb C Nb Nb C Nb Nb C Nb Nb C Nb Nb C Nb Nb C Nb Nb C Nb Nb C Nb Nb C Nb Nb C Nb Nb C Nb Nb C Nb Nb C Nb Nb C Nb Nb C Nb Nb C Nb Nb C Nb Nb C Nb Nb C Nb Nb C Nb Nb C Nb", "substrate_atoms": 84, "positions_from_the_learned_potential_A": [[4.55, 1.93, 7.48], [3.05, 4.44, 7.21], [3.67, 3.33, 8.43], [4.88, 7.75, 8.05], [2.48, 9.23, 7.65], [0.82, 0.43, 8.26], [1.3, 6.19, 8.02], [0.25, 4.28, 9.18], [2.23, 2.09, 9.01], [3.59, 8.85, 8.96], [4.4, 10.72, 9.22], [2.64, 7.0, 9.43], [0.16, 1.38, 10.17], [2.69, 4.28, 10.11], [1.31, 2.99, 10.65], [4.8, 8.19, 10.73], [2.45, 9.46, 10.57], [3.79, 11.65, 11.19], [3.65, 6.03, 11.16], [0.05, 3.65, 11.87], [2.46, 2.19, 11.88], [1.2, 8.8, 11.84], [0.46, 10.65, 12.1], [2.0, 6.99, 12.12], [4.52, 1.14, 13.12], [2.92, 4.73, 13.12], [3.72, 2.94, 13.4], [0.04, 8.17, 13.42], [2.45, 9.46, 13.42], [1.12, 0.0, 14.04], [1.36, 5.88, 14.04], [0.04, 3.58, 14.65], [2.45, 2.29, 14.65], [3.72, 8.82, 14.68], [4.52, 10.61, 14.96], [2.92, 7.02, 14.96], [0.44, 1.14, 15.94], [2.04, 4.73, 15.94], [1.24, 2.94, 16.21], [4.93, 8.17, 16.24], [2.52, 9.46, 16.24], [3.84, 0.0, 16.86], [3.6, 5.88, 16.86], [4.93, 3.58, 17.47], [2.52, 2.29, 17.47], [1.24, 8.82, 17.5], [0.44, 10.61, 17.77], [2.04, 7.02, 17.77], [4.52, 1.14, 18.76], [2.92, 4.73, 18.76], [3.72, 2.94, 19.03], [0.04, 8.17, 19.06], [2.45, 9.46, 19.06], [1.12, 0.0, 19.67], [1.36, 5.88, 19.67], [0.04, 3.58, 20.29], [2.45, 2.29, 20.29], [3.72, 8.82, 20.32], [4.52, 10.61, 20.59], [2.92, 7.02, 20.59], [0.47, 1.11, 21.65], [2.0, 4.75, 21.65], [1.23, 2.93, 21.8], [0.1, 8.03, 21.71], [2.4, 9.66, 21.71], [3.83, 11.75, 22.62], [3.69, 5.83, 22.53], [0.04, 3.47, 23.21], [2.52, 2.28, 23.11], [1.28, 8.8, 22.96], [4.82, 10.05, 23.59], [2.74, 7.55, 23.43], [4.6, 1.12, 24.48], [2.98, 4.74, 24.34], [3.63, 3.0, 24.53], [0.29, 7.62, 24.36], [2.31, 9.88, 24.4], [0.97, 0.32, 26.04], [1.16, 6.01, 26.56], [4.38, 3.53, 26.37], [2.4, 2.03, 25.93], [3.75, 8.71, 24.84], [4.45, 9.57, 26.47], [2.9, 7.53, 26.1], [1.28, 6.26, 43.19], [4.95, 4.8, 42.6], [3.67, 6.26, 41.71], [1.23, 4.8, 40.61], [2.52, 6.27, 39.76], [3.81, 4.8, 38.92], [1.34, 6.26, 37.88], [2.63, 4.8, 37.02], [3.91, 6.27, 36.13], [1.42, 4.8, 35.09], [0.14, 6.27, 34.2], [3.82, 4.8, 33.34], [1.32, 6.27, 32.31], [0.02, 4.79, 31.47], [3.71, 6.27, 30.6], [1.18, 4.8, 29.54], [2.52, 6.26, 28.63], [3.73, 4.67, 27.91], [1.28, 9.2, 43.19], [4.95, 7.73, 42.6], [3.67, 9.2, 41.71], [1.23, 7.73, 40.61], [2.52, 9.2, 39.76], [3.81, 7.73, 38.92], [1.34, 9.2, 37.88], [2.63, 7.74, 37.02], [3.91, 9.21, 36.13], [1.42, 7.74, 35.09], [0.14, 9.21, 34.2], [3.82, 7.74, 33.34], [1.32, 9.21, 32.32], [0.04, 7.73, 31.46], [3.71, 9.21, 30.63], [1.24, 7.72, 29.52], [2.5, 9.21, 28.7], [3.79, 7.8, 27.88], [1.28, 0.39, 43.19], [4.95, 10.67, 42.6], [3.67, 0.39, 41.71], [1.23, 10.67, 40.61], [2.52, 0.39, 39.76], [3.81, 10.67, 38.92], [1.34, 0.38, 37.88], [2.63, 10.68, 37.02], [3.91, 0.4, 36.13], [1.42, 10.68, 35.09], [0.14, 0.39, 34.2], [3.82, 10.67, 33.34], [1.32, 0.4, 32.29], [0.02, 10.69, 31.47], [3.68, 0.41, 30.59], [1.2, 10.65, 29.55], [2.4, 0.38, 28.61], [3.76, 10.69, 27.97], [1.28, 3.32, 43.19], [4.95, 1.86, 42.6], [3.67, 3.33, 41.71], [1.23, 1.86, 40.61], [2.52, 3.33, 39.76], [3.81, 1.86, 38.92], [1.34, 3.32, 37.88], [2.63, 1.86, 37.02], [3.91, 3.34, 36.13], [1.42, 1.86, 35.09], [0.14, 3.33, 34.2], [3.82, 1.86, 33.34], [1.32, 3.32, 32.29], [0.03, 1.86, 31.44], [3.69, 3.32, 30.59], [1.11, 1.83, 29.42], [2.41, 3.3, 28.7], [3.51, 1.9, 27.63]], "relaxed_positions_A": [[4.55, 1.93, 7.48], [3.05, 4.44, 7.21], [3.67, 3.33, 8.43], [4.88, 7.75, 8.05], [2.48, 9.23, 7.65], [0.82, 0.43, 8.26], [1.3, 6.19, 8.02], [0.25, 4.28, 9.18], [2.23, 2.09, 9.01], [3.59, 8.85, 8.96], [4.4, 10.72, 9.22], [2.64, 7.0, 9.43], [0.16, 1.38, 10.17], [2.69, 4.28, 10.11], [1.31, 2.99, 10.65], [4.8, 8.19, 10.73], [2.45, 9.46, 10.57], [3.79, 11.65, 11.19], [3.65, 6.03, 11.16], [0.05, 3.65, 11.87], [2.46, 2.19, 11.88], [1.2, 8.8, 11.84], [0.46, 10.65, 12.1], [2.0, 6.99, 12.12], [4.52, 1.14, 13.12], [2.92, 4.73, 13.12], [3.72, 2.94, 13.4], [0.04, 8.17, 13.42], [2.45, 9.46, 13.42], [1.12, 0.0, 14.04], [1.36, 5.88, 14.04], [0.04, 3.58, 14.65], [2.45, 2.29, 14.65], [3.72, 8.82, 14.68], [4.52, 10.61, 14.96], [2.92, 7.02, 14.96], [0.44, 1.14, 15.94], [2.04, 4.73, 15.94], [1.24, 2.94, 16.21], [4.93, 8.17, 16.24], [2.52, 9.46, 16.24], [3.84, 0.0, 16.86], [3.6, 5.88, 16.86], [4.93, 3.58, 17.47], [2.52, 2.29, 17.47], [1.24, 8.82, 17.5], [0.44, 10.61, 17.77], [2.04, 7.02, 17.77], [4.52, 1.14, 18.76], [2.92, 4.73, 18.76], [3.72, 2.94, 19.03], [0.04, 8.17, 19.06], [2.45, 9.46, 19.06], [1.12, 0.0, 19.67], [1.36, 5.88, 19.67], [0.04, 3.58, 20.29], [2.45, 2.29, 20.29], [3.72, 8.82, 20.32], [4.52, 10.61, 20.59], [2.92, 7.02, 20.59], [0.47, 1.1, 21.62], [1.98, 4.76, 21.68], [1.2, 2.93, 21.82], [0.1, 8.05, 21.7], [2.42, 9.68, 21.68], [3.78, 11.75, 22.55], [3.66, 5.81, 22.6], [-0.02, 3.42, 23.22], [2.47, 2.28, 23.14], [1.28, 8.82, 22.95], [4.83, 10.12, 23.53], [2.76, 7.59, 23.43], [4.55, 1.1, 24.43], [3.01, 4.7, 24.4], [3.57, 2.92, 24.59], [0.32, 7.73, 24.36], [2.3, 9.94, 24.35], [0.74, 0.19, 26.03], [0.86, 5.91, 26.82], [4.19, 3.31, 26.48], [2.3, 1.86, 25.88], [3.77, 8.81, 24.82], [4.34, 9.9, 26.36], [3.14, 7.55, 26.08], [1.02, 6.04, 43.31], [4.69, 4.57, 42.71], [3.41, 6.04, 41.83], [0.97, 4.57, 40.73], [2.27, 6.04, 39.88], [3.55, 4.57, 39.04], [1.08, 6.03, 38.0], [2.37, 4.57, 37.14], [3.65, 6.05, 36.25], [1.17, 4.57, 35.21], [-0.11, 6.04, 34.32], [3.56, 4.57, 33.46], [1.05, 6.04, 32.42], [-0.25, 4.56, 31.57], [3.41, 6.04, 30.75], [0.92, 4.59, 29.64], [2.23, 6.02, 28.79], [3.51, 4.46, 28.02], [1.02, 8.97, 43.31], [4.69, 7.51, 42.71], [3.41, 8.98, 41.83], [0.97, 7.51, 40.73], [2.27, 8.98, 39.88], [3.55, 7.51, 39.04], [1.08, 8.97, 38.0], [2.37, 7.51, 37.14], [3.65, 8.99, 36.25], [1.17, 7.51, 35.21], [-0.11, 8.98, 34.32], [3.56, 7.51, 33.46], [1.05, 8.98, 32.42], [-0.23, 7.51, 31.55], [3.42, 8.98, 30.73], [0.94, 7.52, 29.61], [2.23, 8.99, 28.77], [3.44, 7.49, 27.96], [1.02, 0.16, 43.31], [4.69, 10.45, 42.71], [3.41, 0.16, 41.83], [0.97, 10.45, 40.73], [2.27, 0.16, 39.88], [3.55, 10.45, 39.04], [1.08, 0.16, 38.0], [2.37, 10.45, 37.14], [3.65, 0.17, 36.25], [1.17, 10.45, 35.21], [-0.11, 0.17, 34.32], [3.56, 10.45, 33.46], [1.04, 0.17, 32.4], [-0.25, 10.46, 31.56], [3.4, 0.18, 30.7], [0.94, 10.43, 29.64], [2.11, 0.15, 28.66], [3.49, 10.48, 28.06], [1.02, 3.1, 43.31], [4.69, 1.63, 42.71], [3.41, 3.1, 41.83], [0.97, 1.63, 40.73], [2.27, 3.1, 39.88], [3.55, 1.63, 39.04], [1.08, 3.1, 38.0], [2.37, 1.63, 37.14], [3.65, 3.11, 36.25], [1.17, 1.63, 35.21], [-0.11, 3.1, 34.32], [3.56, 1.63, 33.46], [1.05, 3.09, 32.4], [-0.24, 1.63, 31.54], [3.42, 3.09, 30.68], [0.88, 1.59, 29.55], [2.13, 3.07, 28.78], [3.19, 1.71, 27.66]], "largest_force_eV_per_A": 0.023}, "notes_on_the_results": {"warnings": ["The joined cell has rearranged, moving an atom of Bi in BiTaO₄ by 1.6 Å, and another search could end elsewhere.", "The crystals have begun to react or mix, and the values include that. These atoms have lost at least half of their shortest bonds to their own crystal, and are bonded to the other: 1 Bi of BiTaO₄ (from O to C) and 1 O of BiTaO₄ (from Bi to Nb).", "Alone, the slab of BiTaO₄ has rearranged, moving an atom of Bi by 1.5 Å. Its bare levels are that slab's, and the work is measured against it.", "The method joins the film to the table's slab again only where under 0.5 J/m² of work is left, so this joined cell is the search's own, and may not be the lowest. A lower one would have a higher work, and could have another line-up and dipole.", "The comparison with measurements had each search's own bare slabs and joined cell, so it doesn't test a work that is found this way.", "The comparison with measurements had no search of the whole zone, and took every spin–orbit shift from r²SCAN, so it doesn't test how the edges of BiTaO₄ are found here."]}, "run_times": ["structure search with the learned potential PET-MAD and D3 (156 atoms): 477 s on 16 vCPUs (AMD EPYC).", "r²SCAN+rVV10 potentials and edges of a bulk crystal in our DFT code (24 atoms): 6 s on 16 vCPUs (AMD EPYC).", "HSE06 band edges of a bulk crystal in our DFT code (24 atoms): 16 s on 60 vCPUs (AMD EPYC).", "r²SCAN+rVV10 relaxation of a slab in our DFT code, 6 runs (72 to 156 atoms): 102 to 1,975 s each on 16 vCPUs (AMD EPYC).", "r²SCAN+rVV10 single point of a slab in our DFT code, 2 runs (156 atoms): 309 to 512 s each on 60 vCPUs (AMD EPYC).", "r²SCAN+rVV10 single point of a slab in our DFT code, 3 runs (72 to 84 atoms): 121 to 234 s each on 16 vCPUs (AMD EPYC).", "r²SCAN+rVV10 single point of the table's slab in our DFT code (84 atoms): 158 s on 16 vCPUs (AMD EPYC).", "HSE06 band edges of BiTaO₄, at listed points and over the zone, in our DFT code (24 atoms): 24 s on 16 vCPUs (AMD EPYC).", "HSE06 band edges of BiTaO₄ over the zone, without and with spin–orbit coupling, each started from r²SCAN, in our DFT code (24 atoms): 418 s on 16 vCPUs (Intel Xeon)."]}